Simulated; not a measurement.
{"series": "Pairs of P on a site of Si with a defect between the sites in 4H-SiC, at the charge +1", "what_changes": "the partner", "about": "These values are gathered from the members' own records, and the series may have further members that aren't given here. A pair of members is compared in the methods that have both. The methods disagree on it if two put it in opposite orders, each by more than any stated margin, and it's otherwise too close to tell if one is within that margin. Signs are counted likewise. A percentage is null where the mean size is within the margin. Agreement between methods doesn't show that they're right.", "quantities": [{"quantity": "the relaxation volume with the Fermi level tied to the conduction band's edge, in Å³", "methods_and_checks": ["Plane-wave PAW DFT, from supercells' stresses, with each method on its own lattice. Against measurements, and as a share of their mean size, HSE06 missed the volumes of 12 dopants in Si, Ge, GaAs and diamond by 20% on average, the pressure shifts of 16 levels in Si, Ge, GaAs and InP by 19%, and the traceless dipoles of 6 defects in Si and diamond by 26%, with every clear sign right. Most of those levels' shifts are largely the band's own. No other host was checked, and so no oxide or nitride."], "members": [{"member": "an interstitial C", "HSE06": 10.8, "DD-r²SCAN": 11.1, "r²SCAN": 11.2}, {"member": "an interstitial N", "HSE06": 8.9, "DD-r²SCAN": 9.1, "r²SCAN": 9.3}, {"member": "an interstitial O", "HSE06": 7.5, "DD-r²SCAN": 7.6, "r²SCAN": 7.8}], "agreement": {"margin": 0.7, "all methods": {"on_each_member's_sign": {"agree": 3, "disagree": 0}, "on_each_pair's_order": {"agree": 3, "disagree": 0}}, "DD-r²SCAN against HSE06": {"on_each_member's_sign": {"agree": 3, "disagree": 0}, "on_each_pair's_order": {"agree": 3, "disagree": 0}, "mean_difference": 0.2, "mean_absolute_difference_as_percent_of_the_mean_size": 2.2, "mean_absolute_difference_in_changes_between_members_as_percent_of_their_mean_size": 6.1}, "r²SCAN against HSE06": {"on_each_member's_sign": {"agree": 3, "disagree": 0}, "on_each_pair's_order": {"agree": 3, "disagree": 0}, "mean_difference": 0.367, "mean_absolute_difference_as_percent_of_the_mean_size": 4.0, "mean_absolute_difference_in_changes_between_members_as_percent_of_their_mean_size": 3.0}}}]}